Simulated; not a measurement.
{"material": "amorphous Si₉₄Ta₆ oxide", "family": "silicate, aluminate and oxynitride glasses", "design": {"Al": 0, "Mg": 0, "Sr": 0, "La": 0, "Y": 0, "Sc": 0, "Ta": 6, "Ti": 0, "nitrogen": 0}, "nominal_atomic_percent": {"Si": 31.02, "Ta": 1.98, "O": 67.0}, "method": "One small cell of this glass, which a learned potential quenched from the melt. r²SCAN in the DFT code relaxed the atoms without spin, in a cell whose volume the potential had set, and HSE06 was run on the result. A gap lies between a cell's highest filled and lowest empty levels at Γ, so tail and defect states count. The formation energy is from the elements' crystals and O₂ and N₂ molecules, with no correction. The quench is many orders of magnitude faster than any real melt's, and the glass has no hydrogen or pores, so a deposited film may be denser or lighter. This composition may crystallise or unmix when it is really melted.", "check_against_measurements": "None of these values has been checked against measurements.", "atoms_in_the_cell": {"O": 53, "Si": 24, "Ta": 2}, "shows_crystalline_order": false, "formation_energy_ev_per_atom": -2.896, "r2scan_gap_ev": 4.009, "hse06_gap_ev": 5.159, "relaxation": {"converged": true, "steps": 8, "energy_change_ev": -0.159, "largest_force_left_ev_per_angstrom": 0.053}, "structure_from_the_learned_potential": {"cubic_cell_side_angstrom": 10.691, "positions_angstrom": {"O": [[6.916, 3.731, 10.361], [0.629, 8.336, 5.815], [10.321, 5.87, 9.786], [6.851, 8.065, 5.714], [7.189, 6.451, 3.765], [9.46, 4.658, 7.289], [4.996, 7.946, 7.373], [5.822, 3.977, 3.819], [9.407, 4.053, 0.457], [4.255, 9.984, 8.849], [0.668, 6.334, 7.548], [2.759, 7.016, 6.281], [10.19, 4.642, 4.583], [8.583, 0.904, 3.835], [2.918, 5.532, 8.571], [2.374, 8.551, 3.969], [2.256, 8.173, 8.634], [8.809, 6.854, 0.867], [2.124, 4.506, 0.565], [0.516, 1.3, 4.107], [5.684, 5.693, 5.863], [4.147, 7.917, 10.356], [7.68, 3.346, 2.137], [7.794, 4.32, 5.368], [9.04, 8.612, 7.223], [2.381, 9.981, 10.608], [2.201, 1.905, 9.913], [9.89, 10.506, 5.793], [7.815, 8.158, 9.422], [4.198, 7.682, 2.153], [6.255, 1.304, 2.683], [8.681, 9.583, 0.755], [1.578, 3.758, 3.296], [3.522, 1.52, 4.565], [1.416, 6.239, 4.161], [4.329, 10.281, 6.32], [10.684, 5.566, 2.044], [4.636, 7.63, 4.633], [9.569, 2.435, 5.817], [6.174, 0.64, 5.021], [6.695, 9.95, 7.78], [0.828, 3.83, 8.596], [5.074, 3.249, 1.466], [8.413, 1.569, 0.275], [8.934, 10.535, 9.036], [2.112, 1.172, 1.743], [0.086, 0.497, 0.205], [6.483, 8.027, 0.97], [4.42, 3.666, 9.654], [4.402, 10.03, 3.579], [9.139, 8.187, 4.564], [7.129, 9.374, 3.428], [5.286, 5.718, 0.547]], "Si": [[7.56, 8.005, 4.257], [1.769, 7.505, 5.067], [4.587, 0.294, 4.892], [7.97, 8.149, 0.353], [5.399, 4.143, 0.133], [3.223, 9.004, 9.635], [5.438, 7.284, 5.967], [6.18, 2.941, 2.606], [8.119, 3.124, 0.581], [9.302, 4.039, 5.791], [9.216, 0.201, 10.6], [6.631, 5.136, 4.647], [9.836, 8.897, 5.864], [1.693, 0.732, 0.182], [8.105, 9.325, 8.328], [5.046, 7.298, 0.827], [0.577, 5.08, 3.464], [9.768, 1.131, 4.909], [3.913, 8.483, 3.502], [9.847, 5.61, 0.637], [10.615, 5.145, 8.342], [7.081, 0.31, 3.695], [5.126, 9.576, 7.569], [2.215, 6.759, 7.813]], "Ta": [[2.07, 1.977, 3.402], [2.475, 3.876, 9.673]]}}, "structure_relaxed_by_dft": {"cubic_cell_side_angstrom": 10.691, "positions_angstrom": {"O": [[6.943, 3.733, 10.396], [0.613, 8.345, 5.804], [10.341, 5.842, 9.773], [6.823, 8.127, 5.727], [7.163, 6.49, 3.79], [9.482, 4.702, 7.252], [4.964, 7.962, 7.379], [5.825, 4.0, 3.832], [9.436, 4.012, 0.466], [4.246, 10.002, 8.865], [0.682, 6.357, 7.55], [2.742, 7.024, 6.288], [10.227, 4.555, 4.542], [8.547, 0.926, 3.862], [2.93, 5.56, 8.593], [2.378, 8.525, 3.976], [2.264, 8.192, 8.642], [8.808, 6.807, 0.846], [2.086, 4.469, 0.454], [0.477, 1.336, 4.107], [5.721, 5.709, 5.904], [4.167, 7.915, 10.36], [7.68, 3.347, 2.157], [7.824, 4.345, 5.331], [9.026, 8.633, 7.222], [2.386, 9.953, 10.651], [2.204, 1.869, 9.894], [9.896, 10.52, 5.79], [7.808, 8.16, 9.416], [4.223, 7.677, 2.161], [6.232, 1.33, 2.698], [8.705, 9.546, 0.749], [1.649, 3.77, 3.271], [3.498, 1.509, 4.524], [1.401, 6.226, 4.175], [4.293, 10.291, 6.33], [0.018, 5.564, 2.023], [4.643, 7.607, 4.645], [9.54, 2.432, 5.859], [6.149, 0.636, 5.038], [6.673, 9.95, 7.776], [0.864, 3.838, 8.521], [5.076, 3.276, 1.479], [8.417, 1.54, 0.329], [8.896, 10.543, 9.047], [2.077, 1.176, 1.738], [0.087, 0.462, 0.174], [6.508, 8.019, 0.971], [4.457, 3.667, 9.645], [4.393, 10.009, 3.602], [9.11, 8.214, 4.567], [7.116, 9.4, 3.434], [5.308, 5.716, 0.556]], "Si": [[7.531, 8.036, 4.28], [1.766, 7.5, 5.081], [4.566, 0.286, 4.902], [7.99, 8.117, 0.336], [5.414, 4.144, 0.124], [3.232, 9.004, 9.648], [5.443, 7.296, 5.994], [6.177, 2.971, 2.615], [8.133, 3.108, 0.61], [9.316, 4.044, 5.788], [9.21, 0.182, 10.605], [6.629, 5.155, 4.663], [9.824, 8.906, 5.858], [1.688, 0.712, 0.155], [8.081, 9.332, 8.328], [5.067, 7.289, 0.83], [0.598, 5.067, 3.442], [9.738, 1.149, 4.926], [3.921, 8.458, 3.516], [9.863, 5.573, 0.61], [10.648, 5.142, 8.317], [7.046, 0.332, 3.706], [5.104, 9.589, 7.577], [2.227, 6.771, 7.833]], "Ta": [[2.038, 1.97, 3.383], [2.514, 3.841, 9.592]]}}, "run_times": ["a learned potential's quench at 7 K/ps in LAMMPS, 4 melts to a run, 4 runs (400 atoms): 2,537 to 4,222 s each on 4 vCPUs (AMD EPYC).", "a learned potential's quench of 6 small cells in LAMMPS (79 atoms): 173 s on 4 vCPUs (AMD EPYC).", "r²SCAN relaxation, 6 runs (79 to 82 atoms): 18 to 71 s each on 16 vCPUs (AMD EPYC, Intel Xeon).", "r²SCAN single point, 6 runs (79 to 82 atoms): 4 to 13 s each on 16 vCPUs (AMD EPYC, Intel Xeon).", "HSE06 single point, 6 runs (79 to 82 atoms): 14 to 21 s each on 16 vCPUs (AMD EPYC)."]}